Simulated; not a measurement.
{"property": "segregation of a dopant, solute or vacancy to a planar fault", "host": "GaN", "host_structure": "wurtzite", "fault": "I1 stacking fault on (0 0 0 1)", "guest": "In on a site of Ga, neutral", "series": ["Guests on sites of Ga at the I1 stacking fault on (0 0 0 1) in wurtzite GaN"], "definition": "A segregation energy is that of the cell with the guest at a site, less that with it at the reference, 11.3 Å from the fault's middle. A negative one means that the fault binds the guest. The record is for this charge alone, which needn't be the stable one.", "method": "r²SCAN, with plane waves and PAW, in a fixed periodic cell of 216 sites, in which the faults lie 23 Å apart and the guest 11.0 Å from its images. The learned potential PET-MAD, which knows no charge, relaxed 24 starts, with the guest or its neighbours pushed off each site. r²SCAN relaxed every atom, from each ideal site, shaken and without symmetry. The plane waves faded out smoothly about a cutoff of 510 eV, with Gaussian smearing of 0.01 eV, and energies are taken to zero width. The k-mesh was 2×2×1, shifted off Γ. The DFT code's search for lower electronic states ran on each final structure, and included magnetic ones. HSE06 and PBEsol repeated the main sites as single points on r²SCAN's structures, at 480 and 480 eV. The structures were scaled by 1.000 for PBEsol, which brings the pure host to that functional's own volume. There is no spin–orbit coupling, and no vibration or temperature. Neighbours are listed out to 2.37 Å, or to 1.22 times the nearest one's distance if that is more.", "known_errors": "No segregation energy has been checked against a measurement. Wider or longer cells moved ten guests' energies by 0.003 eV (3%) on average, and at most by 0.019. A search with about three times the starts, and harder shakes, changed one of 32 cases drawn at random by over 0.01 eV: an interstitial H, by 0.08. None of those guests had a lone pair.", "segregation_energy_on_the_site_nearest_the_fault's_middle_eV": {"r2SCAN": -0.003, "HSE06": -0.007, "PBEsol": -0.001}, "agreement": "Every method is within 0.01 of zero.", "sites": [{"height_ang": -0.98, "segregation_energy_eV": {"r2SCAN": -0.003, "HSE06": -0.007, "PBEsol": -0.001}, "r2SCAN": {"without_the_guest": {"stacking": "cubic", "neighbours_ang": "3 N at 1.946, 1 N at 1.955", "bader_charge_e": 1.66}, "neighbours_ang": "3 N at 2.106, 1 N at 2.118", "move_off_the_site_ang": 0.0, "bader_charge_e": 1.58, "gap_on_a_mesh_that_misses_the_band_edges_eV": 3.04}}, {"height_ang": 1.62, "segregation_energy_eV": {"r2SCAN": 0.011, "HSE06": 0.006, "PBEsol": 0.008}, "r2SCAN": {"without_the_guest": {"stacking": "hexagonal", "neighbours_ang": "3 N at 1.947, 1 N at 1.953", "bader_charge_e": 1.66}, "neighbours_ang": "3 N at 2.105, 1 N at 2.114", "move_off_the_site_ang": 0.0, "bader_charge_e": 1.57, "gap_on_a_mesh_that_misses_the_band_edges_eV": 3.05}}, {"height_ang": -3.57, "segregation_energy_eV": {"r2SCAN": 0.002}, "r2SCAN": {"without_the_guest": {"stacking": "hexagonal", "neighbours_ang": "3 N at 1.946, 1 N at 1.953", "bader_charge_e": 1.67}, "neighbours_ang": "3 N at 2.106, 1 N at 2.115", "move_off_the_site_ang": 0.01, "bader_charge_e": 1.58, "gap_on_a_mesh_that_misses_the_band_edges_eV": 3.04}}, {"height_ang": 4.21, "segregation_energy_eV": {"r2SCAN": 0.0}, "r2SCAN": {"without_the_guest": {"stacking": "hexagonal", "neighbours_ang": "3 N at 1.946, 1 N at 1.953", "bader_charge_e": 1.67}, "neighbours_ang": "3 N at 2.106, 1 N at 2.115", "move_off_the_site_ang": 0.01, "bader_charge_e": 1.58, "gap_on_a_mesh_that_misses_the_band_edges_eV": 3.06}}, {"height_ang": 9.39, "segregation_energy_eV": {"r2SCAN": 0.0}, "r2SCAN": {"without_the_guest": {"stacking": "hexagonal", "neighbours_ang": "3 N at 1.946, 1 N at 1.953", "bader_charge_e": 1.67}, "neighbours_ang": "3 N at 2.106, 1 N at 2.115", "move_off_the_site_ang": 0.01, "bader_charge_e": 1.58, "gap_on_a_mesh_that_misses_the_band_edges_eV": 3.08}}, {"height_ang": -11.35, "role": "the reference", "stands_at_eV": 0.0, "r2SCAN": {"without_the_guest": {"stacking": "hexagonal", "neighbours_ang": "3 N at 1.946, 1 N at 1.953", "bader_charge_e": 1.67}, "neighbours_ang": "3 N at 2.106, 1 N at 2.115", "move_off_the_site_ang": 0.01, "bader_charge_e": 1.58, "gap_on_a_mesh_that_misses_the_band_edges_eV": 3.07}}], "change_in_the_fault's_energy_for_each_percent_of_those_sites_mJ_per_m2": {"about": "It's an estimate for dilute guests spread at random, with no segregation. One part sums the energies on the 4 atomic planes of Ga nearest the fault, and is uncertain by about 0.4, from the reference alone. The other is from the fault's own stress, as each per cent changes the lattice by +0.11%, taken as alike along all axes.", "r2SCAN": 0.4, "its_parts": {"from_the_sites": 0.2, "from_the_lattice": 0.2}}, "relaxation_volume_at_the_reference_from_the_cell's_pressure_r2SCAN_ang3": 7.5, "clean_fault_r2SCAN": {"energy_mJ_per_m2": 25.0, "expansion_along_the_normal_ang": 0.005, "volume_for_each_site_ang3": 11.38}, "perfect_crystal_r2SCAN": {"space_group": "P6_3mc (186)", "unstrained_cell_to_which_the_indices_refer": {"a_ang": 3.184, "b_ang": 3.184, "c_ang": 5.184, "alpha": 90.0, "beta": 90.0, "gamma": 120.0}, "bulk_modulus_at_fixed_shape_and_sites_GPa": 197, "unstrained_gap_eV": 2.37}, "structures_r2SCAN": {"about": "The atoms are those nearest the guest, in Å from it, with z along the fault's normal.", "cell_ang": [[9.551, -5.514, 0.0], [0.0, 11.029, 0.0], [-1.592, 0.919, 23.334]], "at_a_height_of_-0.98_ang": ["In 0.000 0.000 0.000", "N 1.724 -0.995 -0.687", "N -1.724 -0.995 -0.687", "N 0.000 1.990 -0.687", "N 0.000 0.000 2.118", "N 0.000 0.000 -3.206", "Ga 1.619 -0.934 -2.618", "Ga -1.618 -0.934 -2.619", "Ga 0.000 1.869 -2.618", "Ga 1.608 2.794 0.002", "Ga 3.223 -0.005 0.002", "Ga -1.616 -2.789 0.002", "Ga 1.616 -2.789 0.002", "Ga -3.223 -0.005 0.002", "Ga -1.607 2.794 0.002", "Ga 0.000 -1.859 2.640", "Ga 1.610 0.929 2.640", "Ga -1.610 0.929 2.640"], "at_the_reference": ["In 0.000 0.000 0.000", "N -1.723 -0.995 -0.689", "N 1.723 -0.995 -0.689", "N 0.000 1.990 -0.689", "N 0.000 0.000 2.115", "N 0.000 0.000 -3.208", "Ga -1.618 -0.935 -2.619", "Ga 1.618 -0.935 -2.619", "Ga 0.000 1.869 -2.619", "Ga 1.604 2.795 0.003", "Ga 3.223 -0.008 0.003", "Ga -1.619 -2.787 0.003", "Ga 1.618 -2.787 0.004", "Ga -3.223 -0.009 0.003", "Ga -1.604 2.795 0.003", "Ga -1.610 -0.930 2.638", "Ga 1.609 -0.930 2.638", "Ga 0.000 1.858 2.638"]}, "run_times": ["r²SCAN relaxation of the perfect crystal, in the DFT code (4 atoms): 12 s on 8 vCPUs (AMD EPYC).", "r²SCAN relaxation of a fault, with single points of it and of the perfect crystal, in the DFT code (18 atoms): 34 s on 16 vCPUs (AMD EPYC).", "a search of a guest's sites and forms on the learned potential PET-MAD (216 atoms): 102 s on 16 vCPUs (AMD EPYC).", "r²SCAN runs of the wide cell without a guest, in the DFT code, 2 runs (216 atoms): 53 to 105 s each on 16 vCPUs (AMD EPYC, Intel Xeon).", "r²SCAN relaxation and single point of a guest at one site, in the DFT code, 6 runs (216 atoms): 321 to 994 s each on 16 vCPUs (Intel Xeon).", "HSE06 single points on r²SCAN's structures, in the DFT code (216 atoms): 3,462 s on 32 vCPUs (AMD EPYC 9755).", "PBEsol search for the perfect crystal's volume, in the DFT code (4 atoms): 4 s on 8 vCPUs (AMD EPYC).", "PBEsol single points on r²SCAN's structures, in the DFT code, 3 runs (216 atoms): 178 to 353 s each on 16 vCPUs (AMD EPYC 9755, Intel Xeon 6975P-C)."]}